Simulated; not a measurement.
{"property": "energy of slip along a plane", "host": "C", "host_structure": "diamond-cubic", "slip": "slip by 1/2[1 -1 0] on (1 1 1), in the glide set", "series": ["The slip by 1/2[1 -1 0] on (1 1 1), in the glide set in diamond-cubic crystals", "Slip in diamond-cubic C"], "definition": "It's the generalised stacking-fault energy: the excess over the perfect crystal, for each unit of area, as the crystal above a plane slips on that below. Its highest value is the unstable fault energy, and isn't a dislocation's Peierls barrier. On the straight path the atoms and the cell relax only along the normal. Its second half mirrors its first. On the free path they also relax sideways, at right angles to the vector. No atom relaxes along the vector, and the plane keeps its smallest cell, so a lower route may exist.", "method": "r²SCAN, with plane waves and PAW, in a leaning periodic cell of 22 atoms with no vacuum, and one slip plane in its 23 Å. The learned potential PET-MAD mapped 99 shifts, up to 0.9 Å to either side of the straight path. Its lowest route gave the free path's starts. The plane waves faded out smoothly about a cutoff of 390 eV, with Gaussian smearing of 0.05 eV, and energies are taken to zero width. It was relaxed on 11×11×1 k-points, and its energy is on 18×18×1. The DFT code's search for lower electronic states ran on each final structure, and included magnetic ones. HSE06, PBEsol and LDA repeated the highest points as single points on r²SCAN's structures, at 390, 390 and 390 eV. The structures were scaled by 0.998 for PBEsol and 0.992 for LDA, which brings the pure host to that functional's own volume. HSE06 took the coarser mesh, and its energies add r²SCAN's change from that to the finer one. There is no spin–orbit coupling, and no vibration or temperature. Neighbours are listed out to 1.88 Å, or to 1.22 times the nearest one's distance if that is more.", "known_errors": "The energy of slip hasn't been checked against measurements. Cells half as long again moved six curves' tops by 0.3% on average. A search on a wider grid, with about four times the points, found no lower unbroken path for any of 20 curves drawn at random.", "geometry_r2SCAN": {"vector_in_the_printed_cells_ang": [1.259, -2.18, 0.0], "its_length_ang": 2.517, "gap_between_the_atomic_planes_ang": 0.514}, "straight_path": {"highest_energy_mJ_per_m2": {"r2SCAN": 14427, "HSE06": 15265, "PBEsol": 14287, "LDA": 14741}, "agreement": "The methods agree on the sign. They span 978, or 7% of their mean size.", "its_share_of_the_vector": 0.5, "steepest_slope_r2SCAN_GPa": 212.35, "curve_r2SCAN": {"share_of_the_vector": [0.1, 0.2, 0.3, 0.4, 0.5], "energy_mJ_per_m2": [2749, 7819, 11087, 13499, 14427], "restoring_stress_GPa": [199.14, 168.73, 108.58, 71.01, 0.0], "expansion_along_the_normal_ang": [0.03, 0.12, 0.22, 0.28, 0.31], "gap_on_the_mesh_eV": [1.76, 0.0, 0.81, 0.0, 0.0], "shortest_distance_across_the_plane_ang": ["C–C 1.37", "C–C 1.27", "C–C 1.23", "C–C 1.22", "C–C 1.22"]}, "at_the_highest_point_r2SCAN": {"on_the_coarser_mesh_mJ_per_m2": 14436, "nearest_inequivalent_atoms": [{"element": "C", "height_ang": -4.52, "neighbours_ang": "4 C at 1.542", "bader_charge_e": 0.0}, {"element": "C", "height_ang": -4.01, "neighbours_ang": "1 C at 1.536, 3 C at 1.542", "bader_charge_e": 0.0}, {"element": "C", "height_ang": -2.47, "neighbours_ang": "1 C at 1.536, 3 C at 1.545", "bader_charge_e": 0.01}, {"element": "C", "height_ang": -1.95, "neighbours_ang": "1 C at 1.459, 3 C at 1.545", "bader_charge_e": 0.06}, {"element": "C", "height_ang": -0.49, "neighbours_ang": "1 C at 1.217, 1 C at 1.459", "bader_charge_e": -0.08}], "cell_ang": [[2.517, 0.0, 0.0], [1.259, 2.18, 0.0], [0.629, 0.363, 22.916]], "atoms_ang": ["C 1.259 0.727 0.460", "C 1.259 0.727 2.001", "C 2.517 1.453 2.515", "C 2.517 1.453 4.057", "C 3.776 2.180 4.571", "C 3.776 2.180 6.112", "C 1.259 0.727 6.627", "C 1.259 0.727 8.163", "C 2.517 1.453 8.686", "C 2.517 1.453 10.146", "C 1.888 1.090 11.122", "C 1.888 1.090 12.581", "C 3.146 1.817 13.104", "C 3.146 1.817 14.641", "C 0.629 0.363 15.156", "C 0.629 0.363 16.697", "C 1.888 1.090 17.211", "C 1.888 1.090 18.752", "C 3.146 1.817 19.266", "C 3.146 1.817 20.807", "C 0.629 0.363 21.321", "C 0.629 0.363 22.863"]}}, "free_path": {"highest_energy_mJ_per_m2": {"r2SCAN": 5858, "HSE06": 6283, "PBEsol": 5605, "LDA": 5781}, "agreement": "The methods agree on the sign. They span 678, or 12% of their mean size.", "its_share_of_the_vector": 0.25, "curve_r2SCAN": {"share_of_the_vector": [0.1, 0.2, 0.25, 0.3, 0.4, 0.5, 0.6, 0.7, 0.8, 0.9], "energy_mJ_per_m2": [2489, 5414, 5858, 5486, 2709, 296, 2709, 5486, 5414, 2489], "restoring_stress_GPa": [160.69, 63.95, 1.92, -60.3, -155.02, 0.0, 155.02, 60.3, -63.95, -160.69], "expansion_along_the_normal_ang": [0.02, 0.07, 0.09, 0.09, 0.07, 0.06, 0.07, 0.09, 0.07, 0.02], "move_to_the_side_ang": [-0.07, -0.25, -0.37, -0.5, -0.67, -0.73, -0.67, -0.5, -0.25, -0.07], "gap_on_the_mesh_eV": [1.59, 0.0, 0.0, 0.0, 1.14, 4.5, 1.14, 0.0, 0.0, 1.59], "shortest_distance_across_the_plane_ang": ["C–C 1.41", "C–C 1.39", "C–C 1.42", "C–C 1.39", "C–C 1.41", "C–C 1.54", "C–C 1.41", "C–C 1.39", "C–C 1.39", "C–C 1.41"]}, "at_the_highest_point_r2SCAN": {"on_the_coarser_mesh_mJ_per_m2": 5796, "nearest_inequivalent_atoms": [{"element": "C", "height_ang": -4.41, "neighbours_ang": "4 C at 1.542", "bader_charge_e": 0.0}, {"element": "C", "height_ang": -3.9, "neighbours_ang": "4 C at 1.541", "bader_charge_e": 0.0}, {"element": "C", "height_ang": -2.36, "neighbours_ang": "2 C at 1.540, 2 C at 1.545", "bader_charge_e": 0.01}, {"element": "C", "height_ang": -1.84, "neighbours_ang": "1 C at 1.510, 3 C at 1.544", "bader_charge_e": 0.01}, {"element": "C", "height_ang": -0.33, "neighbours_ang": "2 C at 1.420, 1 C at 1.510", "bader_charge_e": -0.02}], "cell_ang": [[2.517, 0.0, 0.0], [1.259, 2.18, 0.0], [-0.007, 0.722, 22.697]], "atoms_ang": ["C 1.256 0.725 0.273", "C 1.256 0.725 1.814", "C 2.515 1.452 2.328", "C 2.515 1.452 3.870", "C 1.256 2.179 4.383", "C 1.257 2.179 5.925", "C 1.257 0.725 6.439", "C 1.256 0.725 7.978", "C 2.512 1.450 8.499", "C 2.510 1.449 10.008", "C 1.253 1.450 10.665", "C 1.251 1.449 12.175", "C 2.507 2.174 12.696", "C 2.507 2.174 14.234", "C 2.507 0.721 14.749", "C 2.507 0.721 16.290", "C 1.249 1.448 16.804", "C 1.249 1.448 18.345", "C 2.508 2.175 18.859", "C 2.508 2.174 20.401", "C 2.508 0.721 20.915", "C 2.507 0.721 22.456"]}}, "perfect_crystal_r2SCAN": {"space_group": "Fd-3m (227)", "unstrained_cell_to_which_the_indices_refer": {"a_ang": 3.56, "b_ang": 3.56, "c_ang": 3.56, "alpha": 90.0, "beta": 90.0, "gamma": 90.0}, "bulk_modulus_at_fixed_shape_and_sites_GPa": 452, "unstrained_gap_eV": 4.36, "atoms": [{"element": "C", "neighbours_ang": "4 C at 1.541", "bader_charge_e": 0.0}]}, "run_times": ["r²SCAN relaxation of the perfect crystal, in the DFT code (2 atoms): 6 s on 8 vCPUs (AMD EPYC).", "a search of paths of slip on the learned potential PET-MAD (12 atoms): 30 s on 16 vCPUs (AMD EPYC).", "r²SCAN single points of the perfect crystal, in the DFT code (22 atoms): 18 s on 8 vCPUs (AMD EPYC).", "r²SCAN relaxations and single points along a slip, in the DFT code, 4 runs (22 atoms): 51 to 1,142 s each on 16 vCPUs (AMD EPYC, Intel Xeon).", "HSE06 single points on r²SCAN's structures, in the DFT code (22 atoms): 199 s on 16 vCPUs (Intel Xeon).", "PBEsol search for the perfect crystal's volume, in the DFT code (2 atoms): 3 s on 8 vCPUs (AMD EPYC).", "PBEsol single points on r²SCAN's structures, in the DFT code (22 atoms): 98 s on 16 vCPUs (Intel Xeon).", "LDA search for the perfect crystal's volume, in the DFT code (2 atoms): 3 s on 8 vCPUs (AMD EPYC).", "LDA single points on r²SCAN's structures, in the DFT code (22 atoms): 78 s on 16 vCPUs (Intel Xeon)."]}